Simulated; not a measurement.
{"formula": "FrAgO", "space_group": "I4/mmm", "property": "relaxed structure and formation energy", "method": {"name": "r²SCAN+rVV10", "program": "dft", "known_error": "On compounds with a large volume per atom in our tests, it missed measured formation enthalpies by 0.06 eV per atom and volumes by 1.7% on average."}, "notes": ["A learned potential took the relaxation's first steps, and DFT finished it. No distortion of lower symmetry was looked for, except any that an order of spins or orbitals brings, so the crystal may be unstable against one.", "The values with spin–orbit coupling rest on a further run, with no atom moved. All the others leave it out.", "The hull is built from a list of measured and predicted phases of these elements, in the same method. Most of those were relaxed by a learned potential and then loosely by DFT, which in a few left the potential's cell as it was.", "The formation energy is relative to bcc Fr (a calculated form, as the solid has never been made), fcc Ag and O₂ molecules.", "Nearly all the compounds of Fr from which the hull is built are copies of like elements' compounds, so a missing competing phase is likelier than usual.", "Francium has no stable isotope, so this crystal is radioactive.", "r²SCAN+rVV10 puts Cu's and Ag's filled d levels too high, so such a compound's gap is typically 0.8 to 1.5 eV too narrow, and can close."], "values": {"formation_energy_eV_per_atom": -0.835, "energy_above_hull_meV_per_atom": 0, "band_gap_eV": 1.55, "gap_is_direct": true, "least_direct_gap_eV": 1.55, "density_g_per_cm3": 7.03, "volume_Å3_per_atom": 27.3, "magnetic_order": "none", "formation_energy_with_spin_orbit_eV_per_atom": -0.842, "band_gap_with_spin_orbit_eV": 1.55, "least_direct_gap_with_spin_orbit_eV": 1.55, "dimensions_of_bonding": 3, "is_polar": false, "nearest_neighbours_Å": {"Ag–O": 2.05, "Fr–O": 3.01}, "neighbours": {"Fr": "4 O (2 at 3.01 and 2 at 3.15 Å) [FrO₄, with angles of 92, 94 and 174°]", "Ag": "2 O at 2.05 Å (180° apart) and 2 Ag at 2.89 Å", "O": "2 Ag at 2.05 Å (90° apart) and 4 Fr (2 at 3.01 and 2 at 3.15 Å) [OAg₂Fr₄ octahedron, angles 86 to 92°]"}, "shortest_distances_of_other_pairs_Å": {"Fr–Ag": 3.71}, "lowest_mixture_of_other_formulas": [{"formula": "Fr2O2", "space_group": "Immm", "share_of_atoms": 0.667, "formation_energy_eV_per_atom": -1.128, "structure_is_by_analogy": true}, {"formula": "Ag", "share_of_atoms": 0.333}], "energy_above_that_mixture_meV_per_atom": -83}, "structure": {"cell": {"a": 10.207, "c": 6.289}, "sites": [["Fr", "8i", 0.2996, 0, 0], ["Ag", "8h", 0.3583, 0.3583, 0], ["O", "8j", 0.2162, 0.5, 0]], "relaxed_in": "r²SCAN+rVV10", "before_relaxation": {"source": "a guess, made by putting other elements into another crystal's structure, with its cell estimated from like compounds, by learned potentials and a fit to DFT's volumes", "space_group": "I4/mmm", "cell": {"a": 10.444, "c": 6.317}, "sites": [["Fr", "8i", 0.3063, 0, 0], ["Ag", "8h", 0.358, 0.358, 0], ["O", "8j", 0.217, 0.5, 0]]}}, "notes_on_the_results": {"notes": ["Another structure of this formula, one built by analogy with a form of CsCuO, in space group Cmcm, lies 44 meV per atom above the crystal.", "The relaxed crystal is itself among the listed phases, one built by analogy with a form of CsAgO.", "No moments survive from a start with parallel spins.", "The band gap is direct, at Γ."]}, "run_times": {"relaxation_and_ground_state": ["The learned potential PET-MAD, first guess at the structure, which DFT may not use (12 atoms): 11 s on 4 vCPUs (AMD EPYC).", "r²SCAN+rVV10 single point, 3 runs (12 atoms): from 30 s (24 k-points) to 93 s (32 k-points, spin-polarised) on 4 vCPUs (Intel Xeon), summing to 2.9 min.", "r²SCAN+rVV10 relaxation (12 atoms, 32 k-points, 5 steps): 2.4 min on 4 vCPUs (Intel Xeon).", "r²SCAN+rVV10 single point with band energies, 2 runs (12 atoms, 32 k-points): 47 s (bands at 34 k-points) and 53 s (bands at 3 k-points) on 4 vCPUs (Intel Xeon).", "r²SCAN+rVV10+SOC single point with band energies (12 atoms, 24 k-points, bands at 8 k-points): 63 s on 16 vCPUs (Intel Xeon).", "Together these used 45 vCPU-minutes."]}}